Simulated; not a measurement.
{"formula": "La3NpO8", "space_group": "Cmcm", "property": "Bader charges", "method": {"name": "r²SCAN, with Bader's analysis of the density", "program": "our DFT code", "known_error": "In our tests on over 100 crystals, our DFT code's and VASP's mean charges of an element differed by 0.01 e in the median, and by about 0.3 e at most, in perchlorates, where our DFT code's match a calculation with all the electrons."}, "notes": ["Sites are numbered by element in the order of the structure's list, and are given only where an element's atoms differ by 0.05 e or more.", "A Bader charge is not an oxidation state: in a salt it's usually smaller, and in an alloy it also counts how the atoms share the space.", "Our own script averages the atoms' charges, and gives any maximum of the density on a bond between two like atoms of a non-metal or metalloid to those atoms.", "The values leave out spin–orbit coupling.", "The remaining notes are on the crystal's structure and ground state.", "Where empty 5f levels set the gap, that in r²SCAN can be far narrower than a hybrid functional's, and we haven't tested it against measurement.", "With spin–orbit coupling a gap in r²SCAN is usually too narrow, so it needn't be nearer the real one than the gap without."], "structure": {"cell": {"a": 8.875, "b": 12.499, "c": 6.471}, "sites": [["La", "4c", 0, 0.1024, 0.25], ["La", "8g", 0.2182, 0.3922, 0.25], ["Np", "4c", 0, 0.6842, 0.25], ["O", "4c", 0, 0.5245, 0.25], ["O", "4c", 0, 0.8428, 0.25], ["O", "8e", 0.1622, 0, 0], ["O", "8f", 0, 0.3076, 0.0564], ["O", "8g", 0.2295, 0.6947, 0.25]], "relaxed_in": "r²SCAN", "starting_structure": "a guess, made by putting other elements into another crystal's structure, and relaxing or resizing it with learned potentials"}, "values": {"mean_charges_e": {"La": 2.19, "Np": 2.89, "O": -1.18}, "charges_of_unlike_sites_e": {"O1": -1.12, "O2": -1.1, "O3": -1.35, "O4": -1.12, "O5": -1.15}, "mean_basin_volumes_Å3": {"La": 18.6, "Np": 13.0, "O": 13.9}}, "ground_state": {"method": "r²SCAN", "program": "our DFT code", "energy_above_hull_meV_per_atom": 29, "magnetic_order": "none"}, "run_times": {"this_property": ["Our DFT code, r²SCAN single point with Bader charges (24 atoms, 120 k-points): 18 s on 16 vCPUs (Intel Xeon)."]}}